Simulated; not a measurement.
{"formula": "Y3O2F5", "space_group": "Pnma", "property": "elastic stiffness", "method": {"name": "r²SCAN, from the stresses under strains of about 1% with the atoms relaxed, at 0 K", "program": "dft", "known_error": "In our tests of r²SCAN on semiconductors and insulators without moments, the bulk modulus was typically 6% from the measured one (167 crystals), and the shear modulus 4%, mostly too high (57)."}, "notes": ["The constants are the independent ones, in Voigt's notation, with x along a and y in the plane of a and b.", "The first three moduli are a polycrystal's, as Hill's means of Reuss's and Voigt's bounds, and they give the sound speeds and the Debye temperature. The hydrostatic bulk modulus is a single crystal's, in the limit of zero pressure. The minimum conductivity is Cahill's estimate of what vibrations alone would carry in the same solid fully disordered, at high temperature, and isn't the crystal's.", "An elastically stable crystal can still have unstable vibrations.", "The remaining notes are on the crystal's structure and ground state.", "The gap of a halide in r²SCAN is typically 25 to 35% too narrow, by our tests."], "structure": {"cell": {"a": 5.633, "b": 17.103, "c": 5.382}, "sites": [["Y", "4c", 0.2382, 0.25, 0.041], ["Y", "8d", 0.1759, 0.0973, 0.4626], ["O", "8d", 0.0365, 0.6682, 0.7962], ["F", "4c", 0.1156, 0.25, 0.6363], ["F", "8d", 0.112, 0.5132, 0.7168], ["F", "8d", 0.1638, 0.6264, 0.3278]], "relaxed_in": "r²SCAN", "starting_structure": "a guess, made by putting other elements into another crystal's structure, and relaxing or resizing it with learned potentials"}, "values": {"bulk_modulus_GPa": 109, "shear_modulus_GPa": 52.0, "young_modulus_GPa": 135, "poisson_ratio": 0.29, "elastically_stable": true, "elastic_constants_GPa": {"C11": 206, "C12": 63.6, "C13": 88.4, "C22": 171, "C23": 66.7, "C33": 175, "C44": 33.7, "C55": 73.6, "C66": 51.2}, "density_g_per_cm3": 5.04, "hydrostatic_bulk_modulus_GPa": 109, "bulk_modulus_bounds_GPa": [109, 110], "shear_modulus_bounds_GPa": [50.2, 53.9], "universal_anisotropy_index": 0.38, "bulk_over_shear_modulus": 2.1, "young_moduli_along_x_y_z_GPa": [155, 140, 127], "linear_compressibilities_along_x_y_z_per_TPa": [2.38, 3.75, 3.08], "longitudinal_sound_speed_km_per_s": 5.95, "transverse_sound_speed_km_per_s": 3.21, "mean_sound_speed_km_per_s": 3.59, "debye_temperature_K": 454, "minimum_lattice_thermal_conductivity_W_per_m_K": 1.2}, "ground_state": {"method": "r²SCAN", "program": "dft", "energy_above_hull_meV_per_atom": 0, "magnetic_order": "none"}, "run_times": {"this_property": ["r²SCAN relaxation in a fixed cell for the elastic constants, 7 runs (40 atoms, 40 k-points): from 20 s (6 steps) to 78 s (5 steps) on 16 vCPUs, summing to 4.2 min."]}}